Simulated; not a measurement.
{"material": "P4₂/mmc PtS(101) on Fm-3m PbSe(100)", "family": "junctions of semiconductors and insulators", "design": {"substrate": "PbSe", "film": "PtS", "fit": 1}, "method": "One abrupt interface between two stoichiometric slabs in vacuum, at 0 K, with the film strained to the substrate. Indices are on the axes of each space group's standard setting. Each crystal was relaxed beforehand in r²SCAN+rVV10 in VASP. The learned potential PET-MAD ranked its faces and endings, and with D3 chose the arrangement, and but for magnetic metals and some other magnets set the film's thinning and inner displacements and each slab's far face, which DFT holds as they are. r²SCAN+rVV10 in our DFT code (PAW, 480 eV, dipole correction) relaxed up to 6 Å on each side of the interface, and the same atoms of each slab alone, for up to three pairs of endings. The values are those of the pair with the highest work of separation less the cost of its two cuts, which is the potential's less what the bare slabs gain in DFT. Band edges are those of the unstrained bulk crystals in HSE06, plus any spin–orbit shift, lined up by the atoms' potentials in each slab's middle, and followed to the interface along any field there. The spin–orbit shifts of PbSe are HSE06's own, on that build. They're how far the whole zone's edges move, against the mean potential, when the coupling is turned on. The spin–orbit shifts of PtS are from r²SCAN in VASP.", "check_against_measurements": {"summary": "The valence offsets were compared with published measurements on 103 pairs, whatever face was measured, and the conduction offsets on 40, many of them derived from measured gaps. They were 0.91 and 0.93 eV off (root mean square). Half of the valence offsets were within 0.38 eV, but 19 missed by over 1 eV, and the worst by 3.9 eV. Sorted afterwards, those with a face that is said to be made neutral by a partly filled plane, or with a warning of a field, did no better than predicting no change, and those with a gap of over 6 eV were about 1.2 eV off. The work and the dipole are unchecked. About a fifth of the library was added after this comparison: most of its magnets, ordered alloys and semimetals, every crystal of over 24 atoms, and those with Pr, Nd or a noble gas.", "properties": {"valence offset": {"bar": "missed, with a mean error in a change of 0.92 eV, against a bar of 0.35 and 1.76 for predicting no change", "least_change_taken_as_resolved": "0.95 eV"}, "conduction offset": {"bar": "missed, with a mean error in a change of 0.70 eV, against a bar of 0.35 and 1.42 for predicting no change", "least_change_taken_as_resolved": "0.95 eV"}}}, "known_limit": "Our DFT code often warns that a k-mesh, which is shifted off Γ, lacks the crystal's symmetry. For 107 bulk crystals with that warning, the HSE06 gaps were within 0.1 eV of VASP's. Its effect on the slabs is untested.", "warnings": ["Nothing tests how far the two crystals would react in time, or whether this interface could be grown. Other faces, endings or oxygen contents can give very different values."], "caution": "Some of these results are doubtful; see the notes after them.", "substrate": {"formula": "PbSe", "space_group": "Fm-3m", "lattice_lengths_A": [6.145, 6.145, 6.145], "face": "(100)", "cells_in_the_ending": 1, "outer_planes_before_relaxing": "PbSe, PbSe at 3.1 Å", "on_the_relaxed_bare_face": "each element's outermost atom lies at a depth of 0.0 Å for Se and 0.1 Å for Pb", "hse06_gap_eV": 0.15, "r2scan_rvv10_gap_without_spin_orbit_coupling_eV": 0.57, "spin_orbit_coupling_included": true, "bare_ionisation_energy_eV": 4.53, "bare_electron_affinity_eV": 4.37}, "film": {"formula": "PtS", "space_group": "P4_2/mmc", "lattice_lengths_A": [3.476, 3.476, 6.121], "face": "(101)", "cells_in_the_ending": 1, "outer_planes_before_relaxing": "S, Pt₂ at 0.8 Å, S at 1.5 Å", "on_the_relaxed_bare_face": "each element's outermost atom lies at a depth of 0.0 Å for S and 0.9 Å for Pt", "note": "The lattice lengths are the unstrained crystal's, and the bare levels the strained film's.", "hse06_gap_eV": 1.54, "r2scan_rvv10_gap_without_spin_orbit_coupling_eV": 0.8, "spin_orbit_coupling_included": true, "bare_ionisation_energy_eV": 6.08, "bare_electron_affinity_eV": 4.54}, "fit": "4 cells of PtS(101) on 5 of PbSe(100), with [12-1] along [01-3], in 94.4 Å² and 208 atoms; the film is strained by −1.2% and −2.4% in the plane and +2.4% along its normal", "values": {"valence_offset_eV": -0.62, "conduction_offset_eV": 0.76, "work_of_separation_J_per_m2": 0.75, "shortest_distance_across_A": 2.52, "interface_dipole_eV": 0.93, "alignment": "straddling (type I), with the lower conduction edge in PbSe and the higher valence edge in PbSe"}, "standard_errors": {}, "definitions": {"valence_offset_eV": "The film's valence edge less the substrate's.", "conduction_offset_eV": "The film's conduction edge less the substrate's.", "work_of_separation_J_per_m2": "The energy to part the interface into two relaxed slabs, with the film still strained.", "shortest_distance_across_A": "The shortest distance between an atom of the substrate and one of the film.", "interface_dipole_eV": "How far joining raises the film's levels against the substrate's, from where a common vacuum level puts them."}, "search": ["the learned potential PET-MAD, with D3's dispersion, relaxed 32 placings, and has a work of separation of 0.97 J/m² for this one", "PbSe ends, before relaxing and in one cell of its face, in PbSe, PbSe at 3.1 Å", "PtS ends, before relaxing and in one cell of its face, in S, Pt₂ at 0.8 Å, S at 1.5 Å"], "other_endings": [], "bonding": "shortest distance across 2.52 Å (Pt–Se, the film's atom first); contacts within 1.17 times their covalent radii and 0.7 Å of both atoms' shortest: Pt–Se 3.2 per nm² at 2.52–2.58 Å, Pt–Pb 4.2 per nm² at 2.74–3.06 Å, S–Pb 2.1 per nm² at 2.85–2.90 Å", "structure": {"cell_A": [[4.345, 8.69, 0.0], [-8.69, 4.345, 0.0], [0.0, 0.0, 61.44]], "symbols": "Pb Se Pb Se Pb Se Pb Se Pb Se Pb Se Pb Se Pb Se Pb Se Pb Se Pb Se Pb Se Pb Se Pb Se Pb Se Pb Se Pb Se Pb Se Pb Se Pb Se Pb Se Pb Se Pb Se Pb Se Pb Se Pb Se Pb Se Pb Se Pb Se Pb Se Pb Se Pb Se Pb Se Pb Se Pb Se Pb Se Pb Se Pb Se Pb Se Pb Se S Pt Pt S S Pt Pt S S Pt Pt S S Pt Pt S S Pt Pt S S Pt Pt S S Pt Pt S S Pt Pt S S Pt Pt S S Pt Pt S S Pt Pt S S Pt Pt S S Pt Pt S S Pt Pt S S Pt Pt S S Pt Pt S S Pt Pt S S Pt Pt S S Pt Pt S S Pt Pt S S Pt Pt S S Pt Pt S S Pt Pt S S Pt Pt S S Pt Pt S S Pt Pt S S Pt Pt S S Pt Pt S S Pt Pt S S Pt Pt S S Pt Pt S S Pt Pt S", "substrate_atoms": 80, "positions_from_the_learned_potential_A": [[-2.18, 6.52, 7.0], [-4.35, 4.34, 6.98], [-4.35, 4.34, 9.88], [-2.18, 6.51, 9.88], [-2.17, 6.52, 13.08], [-4.35, 4.35, 13.08], [-4.35, 4.35, 16.16], [-2.17, 6.52, 16.16], [-2.17, 6.52, 19.23], [-4.35, 4.35, 19.23], [-4.35, 4.35, 22.3], [-2.17, 6.52, 22.3], [-2.11, 6.58, 25.49], [-4.38, 4.33, 25.46], [-3.79, 4.31, 28.67], [-2.1, 6.95, 28.3], [-2.18, 10.86, 7.0], [-4.35, 8.68, 6.98], [-4.35, 8.69, 9.88], [-2.18, 10.86, 9.88], [-2.17, 10.86, 13.08], [-4.35, 8.69, 13.08], [-4.35, 8.69, 16.16], [-2.17, 10.86, 16.16], [-2.17, 10.86, 19.23], [-4.35, 8.69, 19.23], [-4.35, 8.69, 22.3], [-2.17, 10.86, 22.3], [-2.16, 10.86, 25.28], [-4.37, 8.68, 25.31], [-4.84, 8.52, 28.7], [-1.75, 11.48, 29.77], [-6.52, 6.52, 7.0], [-4.35, 13.03, 6.98], [4.34, 8.69, 9.88], [-6.52, 6.51, 9.88], [-6.52, 6.52, 13.08], [0.0, 0.0, 13.08], [0.0, 0.0, 16.16], [-6.52, 6.52, 16.16], [-6.52, 6.52, 19.23], [0.0, 0.0, 19.23], [0.0, 0.0, 22.3], [-6.52, 6.52, 22.3], [-6.58, 6.54, 25.25], [-8.66, 4.35, 25.34], [3.98, 8.67, 28.79], [-7.05, 7.04, 30.07], [2.17, 6.52, 7.0], [-0.0, 4.34, 6.98], [-0.0, 4.34, 9.88], [2.17, 6.51, 9.88], [2.17, 6.52, 13.08], [0.0, 4.35, 13.08], [0.0, 4.35, 16.16], [2.17, 6.52, 16.16], [2.17, 6.52, 19.23], [0.0, 4.35, 19.23], [0.0, 4.35, 22.3], [2.17, 6.52, 22.3], [2.11, 6.5, 25.41], [0.02, 4.33, 25.27], [-0.04, 5.71, 30.13], [2.16, 6.53, 28.27], [-2.18, 2.17, 7.0], [-0.0, 8.68, 6.98], [-0.0, 8.69, 9.88], [-2.18, 2.17, 9.88], [-2.17, 2.17, 13.08], [0.0, 8.69, 13.08], [0.0, 8.69, 16.16], [-2.17, 2.17, 16.16], [-2.17, 2.17, 19.23], [0.0, 8.69, 19.23], [0.0, 8.69, 22.3], [-2.17, 2.17, 22.3], [-2.19, 2.15, 25.38], [-0.02, 8.71, 25.21], [-0.33, 9.06, 29.41], [-2.41, 1.87, 28.17], [-4.73, 2.46, 54.46], [-1.05, 9.12, 53.59], [-2.76, 3.12, 53.57], [-2.85, 10.33, 52.82], [-3.23, 2.96, 51.37], [0.42, 9.61, 50.58], [-3.37, 10.16, 50.56], [-1.34, 10.83, 49.74], [-1.7, 3.46, 48.31], [-2.37, 1.43, 47.48], [-1.83, 10.67, 47.49], [-4.13, 2.65, 46.66], [-2.28, 10.51, 45.22], [-2.95, 8.48, 44.39], [-4.59, 2.51, 44.39], [-2.55, 3.18, 43.57], [-0.69, 11.04, 42.13], [-1.37, 9.01, 41.3], [-3.0, 3.04, 41.3], [-3.13, 10.23, 40.47], [-3.45, 2.88, 39.03], [0.22, 9.54, 38.2], [-3.58, 10.08, 38.2], [-1.54, 10.76, 37.38], [-1.9, 3.4, 35.96], [-2.59, 1.38, 35.09], [-2.05, 10.61, 35.13], [-4.37, 2.59, 34.26], [-2.63, 10.49, 32.92], [-3.28, 8.41, 32.17], [-5.03, 2.61, 32.01], [-2.94, 3.2, 31.26], [0.7, 7.9, 54.46], [0.04, 5.86, 53.59], [2.67, 8.55, 53.57], [-1.77, 7.08, 52.82], [2.2, 8.39, 51.37], [1.51, 6.35, 50.58], [-2.28, 6.9, 50.56], [-0.25, 7.58, 49.74], [3.73, 8.9, 48.31], [3.06, 6.86, 47.48], [-0.74, 7.41, 47.49], [1.3, 8.09, 46.66], [-1.19, 7.25, 45.22], [-1.87, 5.22, 44.39], [0.85, 7.94, 44.39], [2.89, 8.62, 43.57], [0.39, 7.78, 42.13], [-0.28, 5.75, 41.3], [2.43, 8.47, 41.3], [-2.04, 6.97, 40.47], [1.98, 8.31, 39.03], [1.31, 6.28, 38.2], [-2.49, 6.82, 38.2], [-0.45, 7.5, 37.38], [3.51, 8.85, 35.96], [2.85, 6.82, 35.1], [-0.94, 7.37, 35.12], [1.08, 8.03, 34.26], [-1.48, 7.23, 32.9], [-2.22, 5.16, 32.23], [0.49, 7.88, 31.91], [2.55, 8.55, 31.2], [1.79, 4.64, 54.46], [1.12, 2.61, 53.59], [-4.94, 9.64, 53.57], [-0.68, 3.82, 52.82], [-5.4, 9.48, 51.37], [-6.1, 7.44, 50.58], [-1.19, 3.64, 50.56], [0.84, 4.32, 49.74], [-3.87, 9.98, 48.31], [-4.54, 7.95, 47.48], [0.34, 4.15, 47.49], [2.38, 4.83, 46.66], [-0.11, 3.99, 45.22], [-0.78, 1.96, 44.39], [1.93, 4.68, 44.39], [-4.72, 9.7, 43.57], [1.48, 4.52, 42.13], [0.81, 2.49, 41.3], [-5.17, 9.55, 41.3], [-0.96, 3.71, 40.47], [-5.62, 9.4, 39.03], [-6.29, 7.36, 38.2], [-1.41, 3.57, 38.2], [0.63, 4.24, 37.38], [-4.09, 9.91, 35.95], [-4.77, 7.88, 35.1], [0.13, 4.09, 35.14], [2.14, 4.79, 34.28], [-0.43, 3.86, 32.93], [-1.24, 1.87, 32.19], [1.69, 4.29, 32.04], [-5.04, 9.58, 31.29], [-5.82, 5.72, 54.46], [-6.48, 3.69, 53.59], [-3.85, 6.38, 53.57], [-8.28, 4.9, 52.82], [-4.32, 6.22, 51.37], [-5.01, 4.18, 50.58], [-0.11, 0.38, 50.56], [-6.77, 5.4, 49.74], [-2.78, 6.72, 48.31], [-3.46, 4.69, 47.48], [-7.26, 5.24, 47.49], [-5.22, 5.91, 46.66], [-7.71, 5.08, 45.22], [-4.04, 11.73, 44.39], [-5.67, 5.77, 44.39], [-3.63, 6.44, 43.57], [-6.12, 5.61, 42.13], [-6.8, 3.57, 41.3], [-4.08, 6.3, 41.3], [0.13, 0.45, 40.47], [-4.53, 6.14, 39.03], [-5.21, 4.1, 38.2], [-0.32, 0.31, 38.2], [-6.97, 5.33, 37.38], [-2.99, 6.67, 35.94], [-3.65, 4.62, 35.1], [-7.49, 5.17, 35.13], [-5.44, 5.8, 34.28], [-8.08, 5.04, 32.9], [-4.45, 11.66, 32.17], [-6.04, 5.85, 32.04], [-3.96, 6.37, 31.27]], "relaxed_positions_A": [[-2.18, 6.52, 7.0], [-4.35, 4.34, 6.98], [-4.35, 4.34, 9.88], [-2.18, 6.51, 9.88], [-2.17, 6.52, 13.08], [-4.35, 4.35, 13.08], [-4.35, 4.35, 16.16], [-2.17, 6.52, 16.16], [-2.17, 6.52, 19.23], [-4.35, 4.35, 19.23], [-4.35, 4.35, 22.3], [-2.17, 6.52, 22.3], [-2.1, 6.6, 25.39], [-4.38, 4.32, 25.58], [-3.73, 4.22, 28.59], [-1.98, 7.18, 28.33], [-2.18, 10.86, 7.0], [-4.35, 8.68, 6.98], [-4.35, 8.69, 9.88], [-2.18, 10.86, 9.88], [-2.17, 10.86, 13.08], [-4.35, 8.69, 13.08], [-4.35, 8.69, 16.16], [-2.17, 10.86, 16.16], [-2.17, 10.86, 19.23], [-4.35, 8.69, 19.23], [-4.35, 8.69, 22.3], [-2.17, 10.86, 22.3], [-2.16, 10.83, 25.26], [-4.39, 8.68, 25.37], [-4.84, 8.53, 28.62], [-1.64, 11.4, 29.69], [-6.52, 6.52, 7.0], [-4.35, 13.03, 6.98], [4.34, 8.69, 9.88], [-6.52, 6.51, 9.88], [-6.52, 6.52, 13.08], [0.0, 0.0, 13.08], [0.0, 0.0, 16.16], [-6.52, 6.52, 16.16], [-6.52, 6.52, 19.23], [0.0, 0.0, 19.23], [0.0, 0.0, 22.3], [-6.52, 6.52, 22.3], [-6.6, 6.55, 25.24], [-8.69, 4.34, 25.44], [3.96, 8.67, 28.65], [-7.06, 7.01, 30.02], [2.17, 6.52, 7.0], [-0.0, 4.34, 6.98], [-0.0, 4.34, 9.88], [2.17, 6.51, 9.88], [2.17, 6.52, 13.08], [0.0, 4.35, 13.08], [0.0, 4.35, 16.16], [2.17, 6.52, 16.16], [2.17, 6.52, 19.23], [0.0, 4.35, 19.23], [0.0, 4.35, 22.3], [2.17, 6.52, 22.3], [2.09, 6.49, 25.35], [-0.02, 4.32, 25.38], [0.04, 5.73, 30.18], [2.17, 6.53, 28.27], [-2.18, 2.17, 7.0], [-0.0, 8.68, 6.98], [-0.0, 8.69, 9.88], [-2.18, 2.17, 9.88], [-2.17, 2.17, 13.08], [0.0, 8.69, 13.08], [0.0, 8.69, 16.16], [-2.17, 2.17, 16.16], [-2.17, 2.17, 19.23], [0.0, 8.69, 19.23], [0.0, 8.69, 22.3], [-2.17, 2.17, 22.3], [-2.19, 2.15, 25.26], [-0.03, 8.71, 25.2], [-0.34, 9.0, 29.5], [-2.65, 1.6, 28.13], [-4.72, 2.46, 54.46], [-1.04, 9.12, 53.59], [-2.76, 3.11, 53.57], [-2.84, 10.33, 52.82], [-3.22, 2.96, 51.37], [0.43, 9.6, 50.58], [-3.36, 10.15, 50.56], [-1.33, 10.83, 49.74], [-1.69, 3.46, 48.31], [-2.36, 1.42, 47.48], [-1.82, 10.66, 47.49], [-4.13, 2.65, 46.66], [-2.27, 10.51, 45.22], [-2.95, 8.47, 44.39], [-4.58, 2.5, 44.39], [-2.54, 3.18, 43.56], [-0.68, 11.04, 42.12], [-1.36, 9.0, 41.3], [-2.99, 3.03, 41.3], [-3.12, 10.23, 40.47], [-3.44, 2.88, 39.03], [0.23, 9.53, 38.2], [-3.57, 10.08, 38.2], [-1.53, 10.76, 37.38], [-1.89, 3.39, 35.95], [-2.56, 1.37, 35.05], [-2.04, 10.62, 35.12], [-4.36, 2.59, 34.24], [-2.62, 10.5, 32.91], [-3.28, 8.43, 32.16], [-4.99, 2.61, 32.01], [-2.9, 3.2, 31.26], [0.71, 7.89, 54.46], [0.05, 5.86, 53.59], [2.68, 8.55, 53.57], [-1.76, 7.07, 52.82], [2.21, 8.39, 51.37], [1.52, 6.35, 50.58], [-2.27, 6.89, 50.56], [-0.24, 7.57, 49.74], [3.74, 8.89, 48.31], [3.07, 6.86, 47.48], [-0.74, 7.4, 47.49], [1.31, 8.08, 46.66], [-1.19, 7.25, 45.22], [-1.86, 5.21, 44.39], [0.85, 7.93, 44.39], [2.9, 8.61, 43.56], [0.4, 7.78, 42.12], [-0.27, 5.74, 41.3], [2.44, 8.46, 41.3], [-2.03, 6.97, 40.47], [1.99, 8.31, 39.03], [1.32, 6.27, 38.2], [-2.48, 6.82, 38.2], [-0.44, 7.5, 37.38], [3.53, 8.85, 35.94], [2.87, 6.82, 35.07], [-0.93, 7.37, 35.11], [1.1, 8.02, 34.24], [-1.48, 7.26, 32.89], [-2.2, 5.18, 32.19], [0.5, 8.02, 31.92], [2.59, 8.59, 31.2], [1.79, 4.63, 54.46], [1.13, 2.6, 53.59], [-4.93, 9.63, 53.57], [-0.67, 3.81, 52.82], [-5.39, 9.47, 51.37], [-6.09, 7.43, 50.58], [-1.19, 3.64, 50.56], [0.84, 4.31, 49.74], [-3.86, 9.98, 48.31], [-4.54, 7.94, 47.48], [0.35, 4.14, 47.49], [2.39, 4.82, 46.66], [-0.1, 3.99, 45.22], [-0.77, 1.95, 44.39], [1.94, 4.67, 44.39], [-4.71, 9.7, 43.56], [1.49, 4.52, 42.12], [0.82, 2.48, 41.3], [-5.16, 9.55, 41.3], [-0.95, 3.71, 40.47], [-5.61, 9.4, 39.03], [-6.28, 7.36, 38.2], [-1.4, 3.56, 38.2], [0.64, 4.24, 37.38], [-4.08, 9.92, 35.94], [-4.76, 7.88, 35.07], [0.15, 4.09, 35.13], [2.16, 4.79, 34.26], [-0.4, 3.88, 32.92], [-1.21, 1.89, 32.21], [1.74, 4.29, 32.02], [-5.02, 9.61, 31.26], [-5.81, 5.72, 54.46], [-6.47, 3.69, 53.59], [-3.84, 6.37, 53.57], [-8.28, 4.9, 52.82], [-4.31, 6.21, 51.37], [-5.0, 4.17, 50.58], [-0.1, 0.38, 50.56], [-6.76, 5.4, 49.74], [-2.78, 6.72, 48.31], [-3.45, 4.68, 47.48], [-7.25, 5.23, 47.49], [-5.21, 5.91, 46.66], [-7.7, 5.08, 45.22], [-4.03, 11.73, 44.39], [-5.66, 5.76, 44.39], [-3.62, 6.44, 43.56], [-6.11, 5.61, 42.12], [-6.79, 3.57, 41.3], [-4.07, 6.29, 41.3], [0.14, 0.45, 40.47], [-4.52, 6.14, 39.03], [-5.2, 4.1, 38.2], [-0.31, 0.3, 38.2], [-6.96, 5.33, 37.38], [-2.98, 6.67, 35.93], [-3.65, 4.62, 35.09], [-7.46, 5.18, 35.11], [-5.42, 5.81, 34.25], [-8.05, 5.06, 32.88], [-4.45, 11.68, 32.19], [-6.02, 5.87, 32.02], [-3.94, 6.4, 31.23]], "largest_force_eV_per_A": 0.063}, "notes_on_the_results": {"warnings": ["Spin–orbit coupling may close or invert PbSe's gap, so its edges may be out by a few tenths of an eV.", "The joined cell has rearranged, moving an atom of Pb in PbSe by 2.2 Å, and another search could end elsewhere.", "The comparison with measurements had no search of the whole zone, and took every spin–orbit shift from r²SCAN, so it doesn't test how the edges of PbSe are found here."]}, "run_times": ["structure search with the learned potential PET-MAD and D3 (208 atoms): 388 s on 16 vCPUs (AMD EPYC).", "r²SCAN+rVV10 potentials and edges of a bulk crystal in our DFT code, 2 runs (2 to 4 atoms): 4 to 8 s each on 16 vCPUs (AMD EPYC, Intel Xeon).", "HSE06 band edges of a bulk crystal in our DFT code, 2 runs (2 to 4 atoms): 6 to 8 s each on 16 vCPUs (AMD EPYC, Intel Xeon).", "r²SCAN+rVV10 relaxation of a slab in our DFT code, 3 runs (80 to 208 atoms): 41 to 970 s each on 16 vCPUs (AMD EPYC, Intel Xeon).", "r²SCAN+rVV10 single point of a slab in our DFT code, 3 runs (80 to 208 atoms): 24 to 449 s each on 16 vCPUs (AMD EPYC, Intel Xeon).", "HSE06 band edges of PbSe, at listed points and over the zone, in our DFT code (2 atoms): 9 s on 16 vCPUs (Intel Xeon).", "HSE06 band edges of PbSe over the zone, without and with spin–orbit coupling, each started from r²SCAN, in our DFT code (2 atoms): 41 s on 16 vCPUs (Intel Xeon).", "HSE06 band edges of PtS, at listed points and over the zone, in our DFT code (4 atoms): 7 s on 16 vCPUs (AMD EPYC)."]}